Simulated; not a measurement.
{"material": "Pmn2₁ Cu₂MgSiS₄(110) on R-3m B₆P(0001)", "family": "junctions of semiconductors and insulators", "design": {"substrate": "B6P", "film": "Cu2MgSiS4", "fit": 1}, "method": "One abrupt interface between two stoichiometric slabs in vacuum, at 0 K, with the film strained to the substrate. Indices are on the axes of each space group's standard setting. Each crystal was relaxed beforehand in r²SCAN+rVV10 in VASP. The learned potential PET-MAD ranked its faces and endings, and with D3 chose the arrangement, and but for magnetic metals and some other magnets set the film's thinning and inner displacements and each slab's far face, which DFT holds as they are. r²SCAN+rVV10 in our DFT code (PAW, 480 eV, dipole correction) relaxed up to 6 Å on each side of the interface, and the same atoms of each slab alone, for up to three pairs of endings. The values are those of the pair with the highest work of separation less the cost of its two cuts, which is the potential's less what the bare slabs gain in DFT. Band edges are those of the unstrained bulk crystals in HSE06, plus any spin–orbit shift from r²SCAN in VASP, lined up by the atoms' potentials in each slab's middle, and followed to the interface along any field there.", "check_against_measurements": {"summary": "The valence offsets were compared with published measurements on 103 pairs, whatever face was measured, and the conduction offsets on 40, many of them derived from measured gaps. They were 0.91 and 0.93 eV off (root mean square). Half of the valence offsets were within 0.38 eV, but 19 missed by over 1 eV, and the worst by 3.9 eV. Sorted afterwards, those with a face that is said to be made neutral by a partly filled plane, or with a warning of a field, did no better than predicting no change, and those with a gap of over 6 eV were about 1.2 eV off. The work and the dipole are unchecked. About a fifth of the library was added after this comparison: most of its magnets, ordered alloys and semimetals, every crystal of over 24 atoms, and those with Pr, Nd or a noble gas.", "properties": {"valence offset": {"bar": "missed, with a mean error in a change of 0.92 eV, against a bar of 0.35 and 1.76 for predicting no change", "least_change_taken_as_resolved": "0.95 eV"}, "conduction offset": {"bar": "missed, with a mean error in a change of 0.70 eV, against a bar of 0.35 and 1.42 for predicting no change", "least_change_taken_as_resolved": "0.95 eV"}}}, "warnings": ["Nothing tests how far the two crystals would react in time, or whether this interface could be grown. Other faces, endings or oxygen contents can give very different values."], "caution": "Some of these results are doubtful; see the notes after them.", "substrate": {"formula": "B6P", "space_group": "R-3m", "lattice_lengths_A": [5.972, 5.972, 11.814], "face": "(0001)", "cells_in_the_ending": 1, "outer_planes_before_relaxing": "B₃, P at 0.5 Å, B₃ at 1.1 Å, B₃ at 1.7 Å", "on_the_relaxed_bare_face": "each element's outermost atom lies at a depth of 0.0 Å for B and 0.2 Å for P", "hse06_gap_eV": 3.2, "r2scan_rvv10_gap_without_spin_orbit_coupling_eV": 2.64, "spin_orbit_coupling_included": false, "bare_ionisation_energy_eV": 6.99, "bare_electron_affinity_eV": 3.79}, "film": {"formula": "Cu2MgSiS4", "space_group": "Pmn2_1", "lattice_lengths_A": [7.507, 6.385, 6.154], "face": "(110)", "cells_in_the_ending": 1, "outer_planes_before_relaxing": "MgS, CuS at 0.4 Å, CuS at 1.2 Å, SiS at 1.7 Å", "on_the_relaxed_bare_face": "each element's outermost atom lies at a depth of 0.0 Å for S, 0.7 Å for Mg, 0.9 Å for Cu and 1.6 Å for Si", "note": "The lattice lengths are the unstrained crystal's, and the bare levels the strained film's.", "hse06_gap_eV": 3.11, "r2scan_rvv10_gap_without_spin_orbit_coupling_eV": 2.24, "spin_orbit_coupling_included": true, "bare_ionisation_energy_eV": 5.87, "bare_electron_affinity_eV": 2.76}, "fit": "1 cell of Cu₂MgSiS₄(110) on 2 of B₆P(0001), with [001] along [11-20], in 61.8 Å² and 204 atoms; the film is strained by +5.0% and −2.9% in the plane and −1.4% along its normal", "values": {"valence_offset_eV": -0.49, "conduction_offset_eV": -0.59, "work_of_separation_J_per_m2": 1.4, "shortest_distance_across_A": 1.87, "interface_dipole_eV": -1.62, "alignment": "staggered (type II), with the lower conduction edge in Cu₂MgSiS₄ and the higher valence edge in B₆P"}, "standard_errors": {}, "definitions": {"valence_offset_eV": "The film's valence edge less the substrate's.", "conduction_offset_eV": "The film's conduction edge less the substrate's.", "work_of_separation_J_per_m2": "The energy to part the interface into two relaxed slabs, with the film still strained.", "shortest_distance_across_A": "The shortest distance between an atom of the substrate and one of the film.", "interface_dipole_eV": "How far joining raises the film's levels against the substrate's, from where a common vacuum level puts them."}, "search": ["the learned potential PET-MAD, with D3's dispersion, relaxed 32 placings, and has a work of separation of 1.98 J/m² for this one", "B₆P ends, before relaxing and in one cell of its face, in B₃, P at 0.5 Å, B₃ at 1.1 Å, B₃ at 1.7 Å", "Cu₂MgSiS₄ ends, before relaxing and in one cell of its face, in MgS, CuS at 0.4 Å, CuS at 1.2 Å, SiS at 1.7 Å"], "other_endings": [], "bonding": "shortest distance across 1.87 Å (S–B, the film's atom first); contacts within 1.17 times their covalent radii and 0.7 Å of both atoms' shortest: S–B 6.5 per nm² at 1.87–1.95 Å, Cu–B 4.9 per nm² at 2.01–2.49 Å, Cu–P 1.6 per nm² at 2.28 Å, Mg–P 1.6 per nm² at 2.45 Å", "structure": {"cell_A": [[5.972, 0.0, 0.0], [0.0, 10.344, 0.0], [0.0, 0.0, 51.2]], "symbols": "B B B P B B B B B B P B B B B B B P B B B B B B P B B B B B B P B B B B B B P B B B B B B P B B B B B B P B B B B B B P B B B B B B P B B B B B B P B B B B B B P B B B B B B P B B B B B B P B B B B B B P B B B B B B P B B B B B B P B B B B B B P B B B B B B P B B B B B B P B B B Mg S Cu S Cu S Si S S Si S Cu S Cu S Mg Mg S Cu S Cu S Si S S Si S Cu S Cu S Mg Mg S Cu S Cu S Si S S Si S Cu S Cu S Mg Mg S Cu S Cu S Si S S Si S Cu S Cu S Mg", "substrate_atoms": 140, "positions_from_the_learned_potential_A": [[5.97, 0.94, 6.81], [2.18, 4.71, 6.81], [3.8, 4.71, 6.8], [2.98, 1.72, 6.96], [2.99, 3.47, 7.7], [1.47, 0.85, 7.7], [4.5, 0.85, 7.7], [5.97, 1.65, 8.37], [1.56, 4.35, 8.36], [4.41, 4.35, 8.36], [5.97, 3.45, 8.91], [2.99, 4.09, 9.39], [0.93, 0.54, 9.4], [5.04, 0.54, 9.4], [2.99, 2.81, 10.56], [2.04, 1.18, 10.56], [3.93, 1.18, 10.56], [0.0, 3.45, 11.14], [2.99, 0.11, 11.61], [4.38, 2.53, 11.61], [1.59, 2.53, 11.61], [2.99, 3.33, 12.28], [1.59, 0.92, 12.28], [4.38, 0.92, 12.28], [0.0, -0.0, 12.79], [2.99, 0.64, 13.33], [3.92, 2.27, 13.33], [2.05, 2.27, 13.33], [0.0, 4.53, 14.49], [5.03, 2.91, 14.49], [0.94, 2.91, 14.49], [0.0, -0.0, 15.03], [0.0, 1.84, 15.55], [1.39, 4.25, 15.55], [4.58, 4.25, 15.55], [0.0, 5.06, 16.22], [4.58, 2.64, 16.22], [1.39, 2.64, 16.22], [2.99, 1.72, 16.73], [0.0, 2.37, 17.27], [0.94, 3.99, 17.27], [5.03, 3.99, 17.27], [0.0, 1.08, 18.43], [2.05, 4.63, 18.43], [3.92, 4.63, 18.43], [2.99, 1.72, 18.97], [2.99, 3.56, 19.48], [1.39, 0.81, 19.48], [4.58, 0.81, 19.48], [0.0, 1.61, 20.16], [1.59, 4.37, 20.16], [4.38, 4.37, 20.16], [0.01, 3.44, 20.64], [2.98, 4.1, 21.22], [0.95, 0.55, 21.21], [5.03, 0.56, 21.19], [2.98, 2.84, 22.41], [2.09, 1.2, 22.38], [3.93, 1.22, 22.34], [0.03, 3.44, 22.88], [3.06, 0.09, 23.37], [4.41, 2.57, 23.39], [1.6, 2.52, 23.49], [2.98, 3.37, 24.16], [1.65, 0.85, 24.07], [4.5, 0.93, 23.97], [0.05, 10.33, 24.55], [3.16, 0.65, 25.02], [3.95, 2.24, 25.04], [2.19, 2.12, 25.16], [2.99, 6.11, 6.81], [5.17, 9.88, 6.81], [0.81, 9.88, 6.8], [5.97, 6.89, 6.96], [0.0, 8.64, 7.7], [4.46, 6.02, 7.7], [1.51, 6.02, 7.7], [2.98, 6.82, 8.37], [4.55, 9.52, 8.36], [1.43, 9.52, 8.36], [2.99, 8.62, 8.91], [0.0, 9.26, 9.39], [3.92, 5.71, 9.4], [2.05, 5.71, 9.4], [5.97, 7.99, 10.56], [5.03, 6.35, 10.56], [0.94, 6.35, 10.56], [2.99, 8.62, 11.14], [0.0, 5.29, 11.61], [1.39, 7.7, 11.61], [4.58, 7.7, 11.61], [0.0, 8.51, 12.28], [4.58, 6.09, 12.28], [1.39, 6.09, 12.28], [2.99, 5.17, 12.79], [0.0, 5.81, 13.33], [0.94, 7.44, 13.33], [5.03, 7.44, 13.33], [2.99, 9.7, 14.49], [2.05, 8.08, 14.49], [3.92, 8.08, 14.49], [2.99, 5.17, 15.03], [2.99, 7.01, 15.55], [4.38, 9.43, 15.55], [1.59, 9.43, 15.55], [2.99, 10.23, 16.22], [1.59, 7.82, 16.22], [4.38, 7.82, 16.22], [0.0, 6.9, 16.73], [2.99, 7.54, 17.27], [3.92, 9.16, 17.27], [2.05, 9.16, 17.27], [2.99, 6.25, 18.43], [5.03, 9.8, 18.43], [0.94, 9.8, 18.43], [5.97, 6.9, 18.97], [0.0, 8.73, 19.48], [4.38, 5.98, 19.48], [1.59, 5.98, 19.48], [2.99, 6.78, 20.16], [4.58, 9.54, 20.16], [1.39, 9.54, 20.16], [2.98, 8.62, 20.64], [5.97, 9.26, 21.21], [3.93, 5.71, 21.18], [2.05, 5.72, 21.21], [5.95, 7.96, 22.36], [5.05, 6.34, 22.3], [0.92, 6.36, 22.38], [2.95, 8.6, 22.86], [5.96, 5.25, 23.38], [1.36, 7.71, 23.45], [4.52, 7.67, 23.35], [5.88, 8.51, 24.06], [4.51, 6.02, 23.93], [1.37, 6.07, 24.1], [2.96, 5.22, 24.69], [5.86, 5.82, 25.06], [0.7, 7.36, 25.1], [4.96, 7.3, 24.97], [2.91, 1.44, 43.66], [0.68, 0.97, 44.4], [0.03, 2.91, 43.5], [3.91, 3.6, 44.01], [2.87, 7.85, 42.67], [0.79, 7.98, 43.35], [0.16, 9.92, 42.85], [3.99, 9.81, 42.8], [1.06, 4.37, 42.16], [3.2, 4.25, 42.12], [3.99, 6.2, 41.73], [0.31, 6.54, 41.67], [0.86, 0.33, 40.93], [3.13, 0.59, 40.97], [3.78, 2.79, 40.61], [0.27, 2.72, 40.5], [3.26, 7.19, 39.58], [0.81, 7.1, 39.51], [0.16, 9.28, 39.19], [3.88, 9.56, 39.23], [3.16, 3.52, 38.53], [0.91, 3.68, 38.31], [0.2, 5.68, 38.01], [4.04, 5.57, 37.96], [1.05, 0.0, 37.37], [3.18, 10.23, 37.33], [3.89, 1.9, 37.02], [0.17, 2.06, 36.81], [0.89, 6.36, 36.11], [3.15, 6.63, 36.14], [3.79, 8.82, 35.83], [0.27, 8.74, 35.72], [3.26, 2.83, 34.82], [0.81, 2.76, 34.71], [0.16, 4.94, 34.4], [3.88, 5.22, 34.43], [3.16, 9.52, 33.73], [0.91, 9.68, 33.52], [0.2, 1.34, 33.21], [4.04, 1.22, 33.17], [1.05, 6.01, 32.57], [3.18, 5.89, 32.53], [3.89, 7.9, 32.23], [0.17, 8.06, 32.02], [0.89, 2.01, 31.31], [3.15, 2.29, 31.34], [3.77, 4.49, 30.99], [0.22, 4.37, 31.03], [3.36, 8.91, 30.09], [0.93, 8.67, 29.91], [0.04, 0.35, 29.93], [3.88, 0.98, 29.66], [3.12, 5.48, 29.05], [0.92, 5.13, 28.76], [0.34, 7.15, 28.43], [4.2, 7.3, 28.43], [1.6, 2.26, 27.02], [3.46, 1.46, 27.64], [4.79, 2.75, 26.63], [5.79, 4.81, 26.76], [1.37, 7.96, 26.76], [3.71, 6.35, 26.49], [3.55, 9.99, 26.58], [0.27, 10.34, 26.98]], "relaxed_positions_A": [[5.97, 0.94, 6.81], [2.18, 4.71, 6.81], [3.8, 4.71, 6.8], [2.98, 1.72, 6.96], [2.99, 3.47, 7.7], [1.47, 0.85, 7.7], [4.5, 0.85, 7.7], [5.97, 1.65, 8.37], [1.56, 4.35, 8.36], [4.41, 4.35, 8.36], [5.97, 3.45, 8.91], [2.99, 4.09, 9.39], [0.93, 0.54, 9.4], [5.04, 0.54, 9.4], [2.99, 2.81, 10.56], [2.04, 1.18, 10.56], [3.93, 1.18, 10.56], [0.0, 3.45, 11.14], [2.99, 0.11, 11.61], [4.38, 2.53, 11.61], [1.59, 2.53, 11.61], [2.99, 3.33, 12.28], [1.59, 0.92, 12.28], [4.38, 0.92, 12.28], [0.0, 0.0, 12.79], [2.99, 0.64, 13.33], [3.92, 2.27, 13.33], [2.05, 2.27, 13.33], [0.0, 4.53, 14.49], [5.03, 2.91, 14.49], [0.94, 2.91, 14.49], [0.0, 0.0, 15.03], [0.0, 1.84, 15.55], [1.39, 4.25, 15.55], [4.58, 4.25, 15.55], [0.0, 5.06, 16.22], [4.58, 2.64, 16.22], [1.39, 2.64, 16.22], [2.99, 1.72, 16.73], [0.0, 2.37, 17.27], [0.94, 3.99, 17.27], [5.03, 3.99, 17.27], [0.0, 1.08, 18.43], [2.05, 4.63, 18.43], [3.92, 4.63, 18.43], [2.99, 1.72, 18.97], [2.99, 3.56, 19.48], [1.39, 0.81, 19.48], [4.58, 0.81, 19.48], [0.0, 1.61, 20.16], [1.59, 4.37, 20.16], [4.38, 4.37, 20.16], [0.01, 3.44, 20.67], [2.98, 4.1, 21.22], [0.94, 0.55, 21.22], [5.04, 0.55, 21.2], [2.98, 2.84, 22.42], [2.07, 1.2, 22.39], [3.94, 1.21, 22.35], [0.02, 3.45, 22.92], [3.05, 0.09, 23.38], [4.4, 2.57, 23.41], [1.59, 2.52, 23.5], [2.97, 3.38, 24.17], [1.64, 0.85, 24.09], [4.49, 0.92, 24.0], [0.05, 10.33, 24.59], [3.14, 0.64, 25.05], [3.94, 2.23, 25.07], [2.19, 2.13, 25.19], [2.99, 6.11, 6.81], [5.17, 9.88, 6.81], [0.81, 9.88, 6.8], [5.97, 6.89, 6.96], [0.0, 8.64, 7.7], [4.46, 6.02, 7.7], [1.51, 6.02, 7.7], [2.98, 6.82, 8.37], [4.55, 9.52, 8.36], [1.43, 9.52, 8.36], [2.99, 8.62, 8.91], [0.0, 9.26, 9.39], [3.92, 5.71, 9.4], [2.05, 5.71, 9.4], [5.97, 7.99, 10.56], [5.03, 6.35, 10.56], [0.94, 6.35, 10.56], [2.99, 8.62, 11.14], [0.0, 5.29, 11.61], [1.39, 7.7, 11.61], [4.58, 7.7, 11.61], [0.0, 8.51, 12.28], [4.58, 6.09, 12.28], [1.39, 6.09, 12.28], [2.99, 5.17, 12.79], [0.0, 5.81, 13.33], [0.94, 7.44, 13.33], [5.03, 7.44, 13.33], [2.99, 9.7, 14.49], [2.05, 8.08, 14.49], [3.92, 8.08, 14.49], [2.99, 5.17, 15.03], [2.99, 7.01, 15.55], [4.38, 9.43, 15.55], [1.59, 9.43, 15.55], [2.99, 10.23, 16.22], [1.59, 7.82, 16.22], [4.38, 7.82, 16.22], [0.0, 6.9, 16.73], [2.99, 7.54, 17.27], [3.92, 9.16, 17.27], [2.05, 9.16, 17.27], [2.99, 6.25, 18.43], [5.03, 9.8, 18.43], [0.94, 9.8, 18.43], [5.97, 6.9, 18.97], [0.0, 8.73, 19.48], [4.38, 5.98, 19.48], [1.59, 5.98, 19.48], [2.99, 6.78, 20.16], [4.58, 9.54, 20.16], [1.39, 9.54, 20.16], [2.98, 8.62, 20.66], [5.98, 9.26, 21.21], [3.93, 5.71, 21.19], [2.06, 5.72, 21.22], [5.97, 7.97, 22.37], [5.05, 6.34, 22.32], [0.94, 6.35, 22.4], [2.96, 8.6, 22.89], [5.95, 5.27, 23.42], [1.37, 7.7, 23.48], [4.54, 7.67, 23.36], [5.89, 8.51, 24.08], [4.5, 6.05, 23.97], [1.36, 6.07, 24.14], [2.95, 5.21, 24.73], [5.85, 5.84, 25.12], [0.69, 7.37, 25.14], [4.93, 7.37, 25.03], [2.86, 1.39, 43.72], [0.63, 0.93, 44.46], [-0.01, 2.86, 43.56], [3.86, 3.56, 44.07], [2.82, 7.81, 42.73], [0.75, 7.94, 43.41], [0.11, 9.88, 42.91], [3.94, 9.77, 42.86], [1.02, 4.33, 42.22], [3.15, 4.21, 42.18], [3.94, 6.16, 41.79], [0.26, 6.49, 41.73], [0.81, 0.28, 40.99], [3.09, 0.55, 41.03], [3.73, 2.74, 40.67], [0.22, 2.67, 40.56], [3.21, 7.14, 39.64], [0.76, 7.05, 39.57], [0.11, 9.23, 39.25], [3.83, 9.51, 39.29], [3.11, 3.47, 38.59], [0.86, 3.63, 38.37], [0.15, 5.64, 38.07], [4.0, 5.52, 38.02], [1.0, -0.04, 37.43], [3.13, 10.19, 37.39], [3.84, 1.85, 37.08], [0.13, 2.02, 36.87], [0.84, 6.31, 36.17], [3.1, 6.59, 36.2], [3.74, 8.77, 35.89], [0.22, 8.69, 35.78], [3.21, 2.79, 34.88], [0.76, 2.71, 34.77], [0.11, 4.89, 34.46], [3.83, 5.17, 34.49], [3.11, 9.48, 33.79], [0.86, 9.63, 33.58], [0.15, 1.3, 33.27], [4.0, 1.18, 33.23], [1.0, 5.96, 32.63], [3.13, 5.85, 32.59], [3.84, 7.85, 32.29], [0.13, 8.02, 32.08], [0.84, 1.97, 31.37], [3.1, 2.25, 31.4], [3.72, 4.44, 31.06], [0.18, 4.33, 31.04], [3.3, 8.88, 30.09], [0.87, 8.61, 30.0], [0.02, 0.32, 29.89], [3.84, 0.96, 29.68], [3.08, 5.4, 29.06], [0.89, 5.12, 28.85], [0.26, 7.11, 28.45], [4.13, 7.25, 28.51], [1.61, 2.28, 27.04], [3.45, 1.41, 27.64], [4.81, 2.72, 26.66], [5.83, 4.76, 26.82], [1.32, 7.97, 26.84], [3.83, 6.35, 26.49], [3.54, 9.93, 26.58], [0.24, 10.35, 27.03]], "largest_force_eV_per_A": 0.03}, "notes_on_the_results": {"warnings": ["The joined cell has next to no gap in r²SCAN, so the offsets depend on how the states there are filled.", "The joined cell has rearranged, moving an atom of Cu in Cu₂MgSiS₄ by 2.0 Å, and another search could end elsewhere.", "The crystals have begun to react or mix, and the values include that. These atoms have lost at least half of their shortest bonds to their own crystal, and are bonded to the other: 2 S of Cu₂MgSiS₄ (from Cu to B) and 1 Cu of Cu₂MgSiS₄ (from S to B)."]}, "run_times": ["structure search with the learned potential PET-MAD and D3 (204 atoms): 501 s on 16 vCPUs (Intel Xeon).", "r²SCAN+rVV10 potentials and edges of a bulk crystal in our DFT code, 2 runs (14 to 16 atoms): 3 to 19 s each on 16 vCPUs (AMD EPYC, Intel Xeon).", "HSE06 band edges of a bulk crystal in our DFT code, 2 runs (14 to 16 atoms): 8 to 22 s each on 16 vCPUs (AMD EPYC, Intel Xeon).", "r²SCAN+rVV10 relaxation of a slab in our DFT code, 3 runs (64 to 204 atoms): 93 to 1,115 s each on 16 vCPUs (AMD EPYC, Intel Xeon).", "r²SCAN+rVV10 single point of a slab in our DFT code, 3 runs (64 to 204 atoms): 55 to 329 s each on 16 vCPUs (Intel Xeon)."]}